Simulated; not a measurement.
{"property": "binding of a point defect to a dislocation", "host": "Ru", "host_structure": "hcp", "dislocation": "prismatic ⟨a⟩ edge dislocation", "burgers_vector": "1/3⟨11-20⟩, 2.69 Å long", "line": "[0001]", "glide_plane": "{1-100}", "defect": "Ni in place of Ru", "series": ["Substitutes for Ru, and its vacancy, at the prismatic ⟨a⟩ edge dislocation in Ru, by defect", "Ni in place of Ru at the dislocations of Ru, by dislocation", "Substitutional Ni at the prismatic ⟨a⟩ edge dislocation in hcp elements, by host"], "definition": "The defect's energy in the perfect crystal less that at its best place found at the core, each over the same cell without it, so that a positive value means attraction. The defect is defined by the atoms added and removed, and may take any shape.", "cell": "A periodic cell of 648 atoms, 8.5 Å long along the line, has two straight dislocations of opposite sign. Each lies 21 Å from the nearest other, and the cell was strained to cancel its mean normal stresses across the line, which leaves shear stresses of up to 0.3 GPa. Like dislocations repeat every 37 Å on a glide plane, which makes a split or spread core narrower than a lone one. One dislocation takes the defect.", "method": "Plane-wave PAW DFT in our DFT code, at 0 K, with no vibrations or spin–orbit coupling. Every run has a cutoff of 330 eV (the middle of its fade, and below the program's default for many elements), with our DFT code's larger frozen core for Ru, and Gaussian smearing of 0.25 eV. PBEsol relaxed the structures, at its own lattice. The values in r²SCAN and RPBE are single points on those, scaled to each one's own volume. Each supercell's energy follows our DFT code's search for lower electronic states, magnetic ones included. The reference is a perfect supercell of 256 atoms with the same length along the line. Forces are under 0.02 eV/Å, with the atoms over 11 Å across the line from the defect held, on a 1×1×2 k-mesh that is shifted by a quarter step. Half-shifted meshes of 2×2×7 and 3×3×7 in the two cells, run from the same moments with no new search, change PBEsol's binding by +0.06 eV, which is added to each method's value. They also decide between places within 0.08 eV.", "search": "At the core the learned potential PET-OMat made 47 relaxations, from unlike sites and from random leaps. DFT relaxed 6 structures: the lowest of those and some sites picked for their strain or bonding. The perfect crystal was searched likewise, with 1 in DFT.", "known_errors": "This kind of calculation narrowly missed its check against measurements. r²SCAN gave 9 of 13 bindings within a factor of 1.5 (median error 18%), while H in Al, N in Fe, O in Ta and Ag in Al were 36 to 70% too weak. Differences between like cases had 13 of 16 signs right, but a median error of 53%, where 50% was allowed. That covers only the hosts Al, Fe, Ni, Cu, Ag, Ta and W. In a test with embedded-atom potentials, this cell bound a vacancy 27% more strongly in Mg and 57% more strongly in Zr than a cell over twice as wide. In 5 DFT repeats, a line at least half as long again changed the binding by 0.015 eV (3%) on average. In 11 random cases, a search twice as wide and from another seed changed none by over 0.03 eV (3%). On nine bindings in Al, Cu, Mo and W, eight of them in smaller cells, r²SCAN in VASP differed by 0.012 eV (2%) on average, and by at most 0.035 eV (9%). On 27 in Al, Nb and Ta it differed by 0.029 eV (4%) on average, and most for Fe, whose moments differed too: by 0.12 eV (14%) in Ta, and by 0.23 eV in Nb, where our DFT code found no binding. In 58 tests of r²SCAN, PBEsol and RPBE on small cells, these settings gave forces within 0.5% of those at 600 eV with the default cores.", "binding_energy_eV": {"PBEsol": 0.7, "r²SCAN": 0.67, "RPBE": 0.6}, "agreement": "All find attraction. They span 0.10 eV, or 15% of their mean size.", "by_place": {"about": "PBEsol's binding at each unlike place that it relaxed, on the relaxations' mesh, plus the finer meshes' change of the best place's binding. So the other rows can be 0.1 eV off.", "columns": ["x from the core's middle (Å)", "y", "the clean site's volume (% over the crystal's)", "nearest atoms", "binding (eV)"], "rows": [[0.4, -0.6, 3.6, "9 Ru at 2.37–2.58 Å", 0.7], [1.7, -1.3, -3.3, "11 Ru at 2.44–2.65 Å", 0.68], [0.5, -3.7, -5.0, "12 Ru at 2.55–2.64 Å", 0.45], [0.6, 2.1, 11.1, "9 Ru at 2.43–2.75 Å", 0.26], [-1.1, 1.2, 21.2, "12 Ru at 2.55–3.07 Å", 0.14], [16.1, 0.2, 0.0, "12 Ru at 2.62–2.68 Å", 0.01, "between the dislocations"]]}, "structures_in_PBEsol": {"about": "Of the main states. Atoms are given in Å from the guest, with z along the line, and at the core y normal to {1-100}. The crystal's nearest neighbours are 2.66 Å apart. A Löwdin charge depends on its basis, and suits only a comparison of the two places.", "clean_core": {"atoms_unlike_the_crystal's_by_common_neighbour_analysis_in_4.25_ang_of_line": {"bcc": 1, "other": 9}}, "at_the_core": {"ang_from_the_core's_middle": 0.7, "side": "the extra half-plane's (compressed)", "clean_site's_Voronoi_volume_percent_over_the_crystal's": 3.6, "nearest_atoms": "9 Ru at 2.37–2.58 Å", "ang_off_its_site": 0.2, "host_atoms_that_moved_over_0.3_bonds": 0, "Lowdin_charge_e": 0.42, "moment_added_to_the_cell_muB": 0.0, "atoms": ["Ni 0.00 0.00 0.00", "Ru -2.37 0.16 0.00", "Ru 2.39 0.20 0.00", "Ru 0.23 2.46 0.00", "Ru 1.24 -0.70 2.13", "Ru -1.21 -0.75 2.14", "Ru 1.24 -0.71 -2.14", "Ru -1.22 -0.76 -2.14", "Ru 1.30 -2.23 0.00", "Ru -1.23 -2.27 0.00", "Ru -1.55 1.80 2.16", "Ru -1.55 1.79 -2.16", "Ru 1.91 1.78 2.12", "Ru 1.91 1.78 -2.12", "Ru 0.04 -3.06 2.13", "Ru 0.04 -3.06 -2.13", "Ru -3.00 2.60 0.00"]}, "in_the_perfect_crystal": {"nearest_atoms": "12 Ru at 2.62–2.68 Å", "ang_off_its_site": 0.0, "host_atoms_that_moved_over_0.3_bonds": 0, "Lowdin_charge_e": 0.43, "moment_added_to_the_cell_muB": 0.0, "atoms": ["Ni 0.00 0.00 0.00", "Ru -1.33 -0.77 -2.12", "Ru -1.33 -0.77 2.13", "Ru 1.33 -0.77 2.12", "Ru 0.00 1.54 2.12", "Ru 1.33 -0.77 -2.13", "Ru 0.00 1.54 -2.13", "Ru 1.34 -2.32 0.00", "Ru -1.34 2.32 0.00", "Ru 2.68 0.00 0.00", "Ru 1.34 2.32 0.00", "Ru -1.34 -2.32 0.00", "Ru -2.68 0.00 0.00", "Ru -2.69 1.55 -2.13", "Ru 0.00 -3.10 -2.13", "Ru 0.00 -3.10 2.13", "Ru -2.69 1.55 2.13", "Ru 2.69 1.56 2.13", "Ru 2.69 1.56 -2.13"]}}, "run_times": ["PBEsol relaxation of the host alone in the dipole's cell, with a search for lower electronic states, in our DFT code (648 atoms): 195 s on one H200.", "a search of a defect's sites and shapes, with the learned potential PET-OMat, 2 runs (256 to 648 atoms): 55 to 135 s each on 16 vCPUs (AMD EPYC, Intel Xeon).", "PBEsol relaxation of the defect in the dipole's cell, with a search for lower electronic states, in our DFT code, 4 runs (648 atoms): 141 to 156 s each on one H200.", "PBEsol relaxation of the defect in the dipole's cell, with a search for lower electronic states, in our DFT code, 2 runs (648 atoms): 159 to 166 s each on one H100.", "PBEsol single point of the host alone in the dipole's cell, on a finer mesh, in our DFT code (648 atoms): 81 s on one H200.", "PBEsol single point of the defect in the dipole's cell, on a finer mesh, in our DFT code, 2 runs (648 atoms): 81 to 82 s each on one H200.", "r²SCAN single point of the defect in the dipole's cell, with a search for lower electronic states, in our DFT code (648 atoms): 271 s on one H200.", "r²SCAN single point of the host alone in the dipole's cell, with a search for lower electronic states, in our DFT code (648 atoms): 259 s on one H200.", "RPBE single point of the defect in the dipole's cell, with a search for lower electronic states, in our DFT code (648 atoms): 141 s on one H200.", "RPBE single point of the host alone in the dipole's cell, with a search for lower electronic states, in our DFT code (648 atoms): 136 s on one H200.", "PBEsol relaxation of the host alone in the perfect supercell, with a search for lower electronic states, in our DFT code (256 atoms): 602 s on 16 vCPUs (AMD EPYC).", "PBEsol relaxation of the defect in the perfect supercell, with a search for lower electronic states, in our DFT code (256 atoms): 972 s on 16 vCPUs (AMD EPYC).", "PBEsol single point of the host alone in the perfect supercell, on a finer mesh, in our DFT code (256 atoms): 25 s on one H200.", "PBEsol single point of the defect in the perfect supercell, on a finer mesh, in our DFT code (256 atoms): 27 s on one H200.", "r²SCAN single point of the defect in the perfect supercell, with a search for lower electronic states, in our DFT code (256 atoms): 1,351 s on 16 vCPUs (AMD EPYC).", "r²SCAN single point of the host alone in the perfect supercell, with a search for lower electronic states, in our DFT code (256 atoms): 907 s on 16 vCPUs (AMD EPYC).", "RPBE single point of the defect in the perfect supercell, with a search for lower electronic states, in our DFT code (256 atoms): 585 s on 16 vCPUs (AMD EPYC).", "RPBE single point of the host alone in the perfect supercell, with a search for lower electronic states, in our DFT code (256 atoms): 582 s on 16 vCPUs (AMD EPYC)."]}